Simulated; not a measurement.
{"formula": "GaNbS2", "space_group": "P-6m2", "property": "plasma frequency and Fermi velocity", "method": {"name": "r²SCAN", "program": "The DFT code and BoltzTraP2 26.3.1", "known_error": "In our tests on 28 metals, its plasma frequencies missed the measured ones by 13% in the median and were mostly too high, most of all in the magnets Fe and FeSn, at 1.7 and 2.6 times the measured."}, "notes": ["BoltzTraP2 interpolated the bands from 480 irreducible k-points. The sums over the Fermi surface are at 300 K, without spin–orbit coupling. The plasma frequency is Drude's, unscreened. All electrons are taken to have one mean free path λ, which isn't calculated. Correlations that make electrons heavier are left out."], "values": {"plasma_frequency_eV": 2.93, "rms_fermi_velocity_1e5_m_per_s": 4.38, "resistivity_times_mean_free_path_1e-16_ohm_m2": 28.6, "lowest_plasma_frequency_eV": 2.69, "highest_plasma_frequency_eV": 3.04, "resistivity_times_mean_free_path_along_best_axis_1e-16_ohm_m2": 27.2, "resistivity_times_mean_free_path_along_worst_axis_1e-16_ohm_m2": 32.1}, "structure": {"cell": {"a": 3.291, "c": 8.383}, "sites": [["Ga", "1a", 0, 0, 0], ["Nb", "1d", "1/3", "2/3", 0.5], ["S", "2g", 0, 0, 0.3128]], "relaxed_in": "r²SCAN", "starting_structure": "a guess, made by putting other elements into a known structure and scaling its cell"}, "ground_state": {"method": "r²SCAN", "program": "dft", "energy_above_hull_meV_per_atom": 137, "magnetic_order": "none"}, "notes_on_the_results": {"notes": ["The plasma frequency is 3.04 eV in the ab plane and 2.69 along c, with a root mean square of 2.93. On their own k-mesh, these sums have 0.34 states per eV and atom at the Fermi level.", "The resistivity times λ is 27.2 × 10⁻¹⁶ Ω m² in the ab plane and 32.1 along c, with a harmonic mean of 28.6."]}, "run_times": {"this_property": ["r²SCAN single point with band energies, 5 runs (4 atoms, 720 k-points): from 7 s (bands at 96 k-points) to 14 s (bands at 480 k-points) on 4 vCPUs (AMD EPYC), summing to 56 s.", "BoltzTraP2, band interpolation and Boltzmann transport, 3 runs (4 atoms, 3 bands): from 8 s (480 irreducible k-points) to 9 s (220 irreducible k-points) on 4 vCPUs (Intel Xeon), summing to 26 s.", "Together these used 5.5 vCPU-minutes."]}}